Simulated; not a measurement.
{"formula": "YCu6Al5", "space_group": "Fddd", "property": "Bader charges", "method": {"name": "r²SCAN, with Bader's analysis of the density", "program": "our DFT code", "known_error": "In our tests on over 100 crystals, our DFT code's and VASP's mean charges of an element differed by 0.01 e in the median, and by about 0.3 e at most, in perchlorates, where our DFT code's match a calculation with all the electrons."}, "notes": ["Sites are numbered by element in the order of the structure's list, and are given only where an element's atoms differ by 0.05 e or more.", "A Bader charge is not an oxidation state: in a salt it's usually smaller, and in an alloy it also counts how the atoms share the space.", "Our own script averages the atoms' charges, and gives any maximum of the density on a bond between two like atoms of a non-metal or metalloid to those atoms.", "Electrons between the atoms, as in an electride, count as an atom's unless the density has a maximum there."], "structure": {"origin_choice": 2, "cell": {"a": 6.509, "b": 14.135, "c": 14.868}, "sites": [["Y", "8a", 0.125, 0.125, 0.125], ["Cu", "16d", 0.5, 0.5, 0.5], ["Cu", "32h", 0.0651, 0.0379, 0.3381], ["Al", "8b", 0.125, 0.125, 0.625], ["Al", "32h", 0.0765, 0.3303, 0.0382]], "relaxed_in": "r²SCAN", "starting_structure": "a guess, made by putting other elements into another crystal's structure, and relaxing or resizing it with learned potentials"}, "values": {"mean_charges_e": {"Y": 1.63, "Cu": -1.28, "Al": 1.21}, "charges_of_unlike_sites_e": {"Cu1": -1.34, "Cu2": -1.25, "Al1": 1.04, "Al2": 1.25}, "mean_basin_volumes_Å3": {"Y": 15.7, "Cu": 17.6, "Al": 9.9}}, "ground_state": {"method": "r²SCAN", "program": "our DFT code", "energy_above_hull_meV_per_atom": 0, "magnetic_order": "none"}, "run_times": {"this_property": ["Our DFT code, r²SCAN single point with Bader charges (24 atoms, 256 k-points): 29 s on 16 vCPUs (AMD EPYC)."]}}